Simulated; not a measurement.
{"film": "amorphous In–La oxide (In:La = 5:1)", "defect": "one H in an oxygen vacancy", "series": "Single H atoms in oxygen vacancies in amorphous In–La oxide (In:La = 5:1), from site to site", "method": "Plane-wave PAW DFT in our DFT code, at the one k-point (¼, ¼, ¼) and at the film's own fixed lattice. r²SCAN found the structures, with the middle of a smooth cutoff at 330 eV in the searches and then at 540 eV. HSE06, DD-PBE0 and HISS are single points at those structures, at 510 eV. DD-PBE0 has 1/ε∞ = 0.245 of exact exchange, by the film's calculated ε∞, and HISS is a double range-separated hybrid. An even number of electrons was relaxed without spin, and then tested for a lower magnetic state in r²SCAN, but in the hybrids only at saddles with a narrow gap. \"HSE06, relaxed\" is no single point, but has each structure converged again in HSE06. At each charge DFT relaxed starting structures about the site, and for a full shell that stayed there a learned potential proposed more. The lowest form at the site was taken, which needn't be the lowest in the cell. Where hops were searched, it then settled, step by step, into any lower minimum that it reaches with its electrons kept, either over less than 0.2 eV or, if that minimum is no hop away, by a way no higher than its lowest hop. Values are for the settled form unless they say otherwise. Only forms with the H on metal were searched, and a hydroxyl beside trapped electrons may lie lower, as one did by 1.1 eV in r²SCAN in a cell of amorphous SnO₂. Further electrons count as the defect's if a metal within 4.2 Å of the H has a good share of them, so their trap may be a new bond beside it. Some starts at −1 moved metals, an O or the H by 1 to 3 Å to make room for one, and how fast such a form arises is unknown. The learned potential followed up only the first round of those starts, and only where that gave a new or lower form. A hop moves an O or H by over 1.5 Å to another site, or changes what an H is bonded to. It keeps any trapped electrons at every minimum and saddle on its way, and in r²SCAN has a barrier back of at least 0.15 eV. Its barrier is r²SCAN's highest saddle over the start, with no zero-point energy or correction for images. Where it has several, those within 0.1 eV of that one were tested too, and some lower ones, as where its prefactor is large. Its rate adds the waiting time over any of them that lengthens the wait by a quarter or more in some method. An untested one may still be the slowest. A rate is along that one way, and counts no time in any minimum but the start. A hop's end may fall further. A single hop may be undone, so these aren't the activation energies of diffusion. Climbing-image nudged elastic bands (NEBs) ran towards the likeliest neighbouring minima. A saddle was sought at each hump, and any that converged was relaxed down both sides, until saddles, or NEBs with no hump, joined the two ends, or a few rounds had run. The lowest hops found are given, with each sort of end in turn. Rates are from harmonic transition-state theory with quantum modes and no thermal expansion, times Skodje and Truhlar's tunnelling factor for a parabolic barrier. A prefactor is one saddle's rate divided by exp(−barrier/kT), so it includes the zero-point energy, which the barrier leaves out. Every method's rate has r²SCAN's prefactor, in which any other mode within 15 cm⁻¹ of zero counts as 15. The modes are the whole cell's, at the lower cutoff. Structures and charges are r²SCAN's. A metal counts as bonded to O and to H within 2.65 and 2.45 Å for In and 3.2 and 2.9 Å for La. A bond to O is broken or made if it passes that by 0.15 Å on both sides. Coordinates are in Å from the O, the vacant site, the H or the middle of two H.", "film's_making": "The film is modelled by 6 cubic and periodic cells of 150 atoms, with no surface and no hydrogen of their own. They're fully oxidised (In at +3, La at +3), so no cation dopes them, and they have no carriers. A learned potential cooled each from a melt, at 30 K/ps from 1,900 to 700 K, at no pressure. Its cations began mixed at random, and cells so small can't show whether they would separate. r²SCAN relaxed the cells to zero pressure, though a cube keeps a shear stress, mostly of 1 to 2 GPa, and aged them: it put a vacancy (neutral, and +2) or a proton at each O, or a hydride beside each metal atom, relaxed, undid that and relaxed again, and kept forms that were over 0.04 eV lower with no O–O or metal–metal bond. A wider search can still find lower ones. A sputtered or ALD film isn't made so, and its structure may differ.", "known_errors": "A random sample of defects was repeated, across some tens of amorphous oxides of In or Sn with various other cations. At the same structures, 55 r²SCAN barriers differed in VASP by 0.04 eV (root mean square; 5% of their mean). Against the RPA at the same structures, 227 barriers differed by 14% of their mean in r²SCAN, 8% in HSE06, 7% in DD-PBE0 and 18% in HISS (root mean squares). On average r²SCAN's were 7% lower, and HISS's 7% higher. The following tests are of the same methods in amorphous In–Ga–Zn oxides, and not in this film. At 34 sites r²SCAN's search was repeated with twice the effort and another seed. Of their 50 lowest barriers, 37 stayed within 0.05 eV. The rest moved by a median of 24%, and three several-fold, mostly as the defect began in another form. At the full cutoff and with opposite finite differences, 12 hops' r²SCAN prefactors moved by 0.08 of a decade (root mean square; 20%), but the harmonic approximation itself wasn't tested. Converged again in cells eight times as large, in r²SCAN at the lower cutoff, 61 barriers moved by 0.10 eV (root mean square; 12% of their mean), and most where the defect rearranges the film widely. Nine more had saddles whose filled level lay over r²SCAN's conduction edge or within 0.3 eV of it, and at least four of those ionised. Even with their electrons kept at the defect, the nine fell by 25% on average (17% in HSE06 at those structures), and two by over 75%.", "lab_check": "Nothing that this method gives for defects in this film has been checked against measurements. Against six measured amorphous oxides with Sn or Mg, HSE06's gaps were on average 31% too narrow, and HISS's and DD-PBE0's 12 and 15% off (root mean squares). What follows is of the same method in oxides of In, Ga and Zn alone. We found no measured barrier or rate that is known to be this defect's, so these values are unchecked. Models of films' anneals and transistors' drift that were built on like calculations have missed their tests against measurements.", "cell": {"atoms": "In50 La10 O90", "side_Å": 12.79, "film's_density_g/cm³": 6.82}, "site": "cell 5, site 95 (In3La), an O that was chosen at random, apart from its cell's others", "charges": [{"charge": "+1", "start": {"vacant_O_site_in_the_perfect_film": {"its_metals_(and_how_many_O_each_has)": "In at 2.13 Å (6 O), In at 2.13 Å (5 O), In at 2.16 Å (5 O), La at 3.06 Å (9 O)", "Bader_charge_e": -1.3, "electron's_potential_energy_over_the_mean_at_O_eV": 0.07}, "hydrogen_is": "H on metal", "hydrogen": [{"nearest_O_Å": 2.635, "its_metals": "In at 1.88 Å (5 O), In at 1.89 Å (4 O)", "Bader_charge_e": -0.46}]}, "search": "36 relaxations at neighbouring places, 34 NEBs and 45 saddles", "hops": [{"hop": "from H on metal to a hydroxyl", "saddles_on_the_way": 1, "H_moves_Å": [2.24], "film's_change": {"furthest_move": "O by 0.57 Å", "move_over_0.5_Å": "1 O", "bonds_broken": "1 In–O"}, "saddle": {"its_unstable_mode_moves_most": "H", "hydrogen": [{"nearest_O_Å": 1.56, "its_metals": "In at 1.94 Å (4 O), In at 2.15 Å (4 O), La at 2.89 Å (8 O)", "Bader_charge_e": -0.15}], "atoms_within_3.5_Å_of_the_moving_H_xyz": "H 0.00 0.00 0.00; O -0.45 1.28 0.76; In -0.58 -1.65 0.83; In 1.97 -0.66 -0.57; O 2.35 1.12 0.59; In 1.13 1.14 2.23; O 0.70 -0.92 2.50; La 0.96 2.54 -0.99; O 2.30 0.60 -2.18; In -2.48 1.86 1.15; O -3.32 0.57 -0.28; O -1.93 -2.70 -0.76; O -1.31 2.57 -1.82; O -2.43 -1.62 1.77", "imaginary_wavenumber_cm⁻¹": 1139}, "end": {"hydrogen_is": "a hydroxyl", "hydrogen": [{"nearest_O_Å": 0.973, "next_O_Å": 2.78, "between_those_O_Å": 3.12, "nearest_O's_metals": "In at 2.17 Å (5 O), In at 2.26 Å (5 O), La at 2.72 Å (8 O)", "Bader_charge_e": 0.5}], "trapped_electrons": {"of_the_highest_filled_level": "In with 4 O has 16% (and gains 0.64 e), In with 4 O has 16% (and gains 0.54 e)", "closest_of_those_metals": "In–In at 2.85 Å, against 3.53 in the perfect film"}}, "end_over_the_start_eV": {"r²SCAN": -0.46, "HSE06": -0.59, "DD-PBE0": -0.59, "HISS": -0.53, "HSE06, relaxed": -0.59}, "barrier_eV": {"r²SCAN": 0.81, "HSE06": 0.82, "DD-PBE0": 0.83, "HISS": 0.99, "HSE06, relaxed": 0.82}, "barrier's_range_across_methods": {"eV": 0.18, "percent_of_their_mean": 21}, "zero-point_change_eV": -0.05, "rates": {"100 °C": {"prefactor_THz": 26.0, "log10_of_the_rate_per_second": {"r²SCAN": 2.5, "HSE06": 2.3, "DD-PBE0": 2.2, "HISS": 0.0, "HSE06, relaxed": 2.3}, "range_in_decades": 2.5, "H's_rate_over_D's": 3.1}, "250 °C": {"prefactor_THz": 11.0, "log10_of_the_rate_per_second": {"r²SCAN": 5.2, "HSE06": 5.1, "DD-PBE0": 5.1, "HISS": 3.5, "HSE06, relaxed": 5.1}, "range_in_decades": 1.8, "H's_rate_over_D's": 2.0}, "400 °C": {"prefactor_THz": 7.9, "log10_of_the_rate_per_second": {"r²SCAN": 6.8, "HSE06": 6.7, "DD-PBE0": 6.7, "HISS": 5.5, "HSE06, relaxed": 6.7}, "range_in_decades": 1.4, "H's_rate_over_D's": 1.7}}}, {"hop": "from H on metal to a hydroxyl", "saddles_on_the_way": 1, "H_moves_Å": [2.17], "film's_change": {"furthest_move": "In by 0.46 Å", "bonds_broken": "1 In–O"}, "saddle": {"its_unstable_mode_moves_most": "H", "hydrogen": [{"nearest_O_Å": 1.61, "its_metals": "In at 1.87 Å (4 O)", "Bader_charge_e": -0.09}], "atoms_within_3.5_Å_of_the_moving_H_xyz": "H 0.00 0.00 0.00; O -1.31 -0.93 -0.04; In 0.10 0.40 1.83; O -0.62 0.62 -2.53; In 1.16 -0.72 -2.37; In 2.57 1.03 0.24; O 0.72 -1.73 2.12; In -0.66 -2.81 0.93; O 2.77 -0.73 -1.05; In -1.99 -0.94 -2.11; O -1.83 0.16 2.58; O 0.10 2.76 1.71; In -3.13 0.19 0.87; O -0.30 -2.24 -2.58", "imaginary_wavenumber_cm⁻¹": 1232}, "end": {"hydrogen_is": "a hydroxyl", "hydrogen": [{"nearest_O_Å": 0.972, "next_O_Å": 2.55, "between_those_O_Å": 3.05, "nearest_O's_metals": "In at 2.23 Å (6 O), In at 2.28 Å (6 O), In at 2.41 Å (6 O)", "Bader_charge_e": 0.5}], "trapped_electrons": {"of_the_highest_filled_level": "In with 4 O has 17% (and gains 0.54 e), In with 4 O has 16% (and gains 0.62 e)", "closest_of_those_metals": "In–In at 2.80 Å, against 3.53 in the perfect film"}}, "end_over_the_start_eV": {"r²SCAN": -0.22, "HSE06": -0.36, "DD-PBE0": -0.36, "HISS": -0.31, "HSE06, relaxed": -0.37}, "barrier_eV": {"r²SCAN": 1.33, "HSE06": 1.41, "DD-PBE0": 1.41, "HISS": 1.65, "HSE06, relaxed": 1.39}, "barrier's_range_across_methods": {"eV": 0.33, "percent_of_their_mean": 23}, "zero-point_change_eV": -0.07, "rates": {"100 °C": {"prefactor_THz": 320.0, "log10_of_the_rate_per_second": {"r²SCAN": -3.4, "HSE06": -4.5, "DD-PBE0": -4.6, "HISS": -7.8, "HSE06, relaxed": -4.2}, "range_in_decades": 4.4, "H's_rate_over_D's": 3.6}, "250 °C": {"prefactor_THz": 120.0, "log10_of_the_rate_per_second": {"r²SCAN": 1.3, "HSE06": 0.5, "DD-PBE0": 0.4, "HISS": -1.9, "HSE06, relaxed": 0.7}, "range_in_decades": 3.2, "H's_rate_over_D's": 2.1}, "400 °C": {"prefactor_THz": 79.0, "log10_of_the_rate_per_second": {"r²SCAN": 4.0, "HSE06": 3.4, "DD-PBE0": 3.3, "HISS": 1.5, "HSE06, relaxed": 3.5}, "range_in_decades": 2.4, "H's_rate_over_D's": 1.8}}}, {"hop": "H moves among the metals", "saddles_on_the_way": 2, "H_moves_Å": [2.98], "film's_change": {"furthest_move": "O by 1.97 Å", "move_over_0.5_Å": "3 O", "bonds_broken": "3 In–O and 1 La–O", "bonds_made": "2 In–O"}, "saddle": {"its_unstable_mode_moves_most": "H", "hydrogen": [{"nearest_O_Å": 2.187, "its_metals": "In at 1.84 Å (4 O), In at 1.97 Å (5 O)", "Bader_charge_e": -0.41}], "atoms_within_3.5_Å_of_the_moving_H_xyz": "H 0.00 0.00 0.00; In 0.97 0.13 1.56; In -0.96 -1.60 -0.64; O -0.09 -0.25 -2.17; O 1.38 1.73 0.15; O -0.56 -1.55 1.51; In 0.45 1.74 -1.76; O -2.75 -0.45 -1.08; O -1.67 2.03 -1.95; O 0.81 1.79 2.81; La -0.61 3.15 1.36", "imaginary_wavenumber_cm⁻¹": 598}, "end": {"hydrogen_is": "H on metal", "hydrogen": [{"nearest_O_Å": 2.391, "its_metals": "In at 2.03 Å (5 O), La at 2.30 Å (8 O), La at 2.58 Å (8 O)", "Bader_charge_e": -0.58}]}, "end_over_the_start_eV": {"r²SCAN": 0.64, "HSE06": 0.65, "DD-PBE0": 0.65, "HISS": 0.72}, "barrier_eV": {"r²SCAN": 2.69, "HSE06": 2.83, "DD-PBE0": 2.83, "HISS": 3.18, "HSE06, relaxed": 2.79}, "barrier's_range_across_methods": {"eV": 0.49, "percent_of_their_mean": 17}, "zero-point_change_eV": -0.08, "rates": {"100 °C": {"prefactor_THz": 2500.0, "log10_of_the_rate_per_second": {"r²SCAN": -21.0, "HSE06": -22.8, "DD-PBE0": -22.8, "HISS": -27.6, "HSE06, relaxed": -22.3}, "range_in_decades": 6.6, "H's_rate_over_D's": 1.5}, "250 °C": {"prefactor_THz": 1800.0, "log10_of_the_rate_per_second": {"r²SCAN": -10.7, "HSE06": -12.0, "DD-PBE0": -12.0, "HISS": -15.4, "HSE06, relaxed": -11.6}, "range_in_decades": 4.7, "H's_rate_over_D's": 1.4}, "400 °C": {"prefactor_THz": 1600.0, "log10_of_the_rate_per_second": {"r²SCAN": -5.0, "HSE06": -6.0, "DD-PBE0": -6.0, "HISS": -8.6, "HSE06, relaxed": -5.7}, "range_in_decades": 3.7, "H's_rate_over_D's": 1.4}}, "notes": ["At the end, relaxing in HSE06 led to another structure, with a move of 1.4 Å, so that has no value.", "Its prefactor is unusually large, as the modes are much softer at the saddle. The harmonic rate may be too high, or another of its saddles may limit it."]}]}], "note_on_the_runs": "A run of rough relaxations has up to four, with the time of all and the steps of the longest.", "run_times": ["rough r²SCAN relaxations of a search, in our DFT code, 9 runs (150 atoms): 475 to 2,988 s each on 4 vCPUs (AMD EPYC, Intel Xeon).", "rough r²SCAN bands, with their saddles and descents, in our DFT code, 34 runs (150 atoms): 464 to 5,749 s each on 4 vCPUs (AMD EPYC, Intel Xeon).", "r²SCAN saddle search and single point, in our DFT code, 3 runs (150 atoms): 194 to 215 s each on 8 vCPUs (AMD EPYC).", "single points in HSE06, DD-PBE0, HISS, with the search for lower states, in our DFT code, 6 runs (150 atoms): 701 to 2,098 s each on 16 vCPUs (AMD EPYC, Intel Xeon).", "HSE06 saddle search and single point, in our DFT code, 3 runs (150 atoms): 679 to 2,274 s each on 16 vCPUs (AMD EPYC, Intel Xeon).", "r²SCAN relaxation and single point, in our DFT code, 3 runs (150 atoms): 164 to 564 s each on 8 vCPUs (AMD EPYC, Intel Xeon).", "HSE06 relaxation and single point, in our DFT code, 3 runs (150 atoms): 616 to 1,818 s each on 16 vCPUs (Intel Xeon).", "the whole cell's rough r²SCAN force constants, by finite differences, in our DFT code, 4 runs (150 atoms): 179 to 188 s each on one H100."]}